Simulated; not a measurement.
{"property": "how strain changes a hop's barrier", "host": "monoclinic ZrO2", "formula": "ZrO2", "defect": "an interstitial Ni", "symbol": "Ni_i", "method": "Plane-wave PAW DFT, in a supercell of 144 sites with one k-point away from Γ, Gaussian smearing of 0.01 eV and no symmetry, at 0 K and without vibrations, dispersion or spin–orbit coupling. The starts are the lowest form and the highest saddle of the lowest path for long-range travel that a search with elastic bands had found in r²SCAN, without strain and with an older build. r²SCAN relaxed the atoms to 0.005 eV/Å without strain, and to 0.01 at each strain of the series. The saddle, to twice those forces, came from a minimum-mode search that tested its curvature and order once but not its ends, and was mostly followed by relaxations across that mode and our own Newton steps along it. HSE06, PBEsol and DD-r²SCAN each moved the atoms again, without strain. Each method has its own lattice and elastic constants, and its cutoff's middle is 570 eV in r²SCAN, 510 eV in HSE06, 510 eV in PBEsol and 570 eV in DD-r²SCAN. DD-r²SCAN is a dielectric-dependent global hybrid on r²SCAN, whose 20.6% of exact exchange is the inverse of r²SCAN's optical permittivity. Each relaxed cell was searched for lower electronic states. A strained one starts from the unstrained structure and magnetic order, so another form may come lower under strain. Dipoles come from the stress less the perfect supercell's, averaged over the defect's own symmetry. Charged formation energies have Kumagai and Oba's correction, with r²SCAN's static permittivity and its slope in the strain. Their dipoles take the band edge's own slope, in place of the program's estimated offset. A barrier is a plain difference of energies.", "no_result": "In this supercell r²SCAN's search didn't end on that hop's saddle, above its lowest form.", "run_times": ["r²SCAN relaxation and search for lower states of the perfect supercell, in the DFT code (144 atoms): 147 s on 8 vCPUs (AMD EPYC).", "r²SCAN relaxation and search for lower states, in the DFT code (145 atoms): 2,262 s on 8 vCPUs (Intel Xeon).", "r²SCAN relaxations and searches for lower states under strain of the perfect supercell, in the DFT code, 3 runs (144 atoms): 333 to 593 s each on 8 vCPUs (AMD EPYC).", "r²SCAN relaxations and searches for lower states under strain, in the DFT code (145 atoms): 3,921 s on 8 vCPUs (Intel Xeon).", "r²SCAN saddle search and search for lower states, in the DFT code (145 atoms): 10,205 s on 8 vCPUs (Intel Xeon).", "r²SCAN saddle searches and searches for lower states under strain, in the DFT code (145 atoms): 3,394 s on 8 vCPUs (AMD EPYC 9755).", "HSE06 relaxation and search for lower states of the perfect supercell, in the DFT code (144 atoms): 37 s on one H200.", "HSE06 relaxation and search for lower states, in the DFT code (145 atoms): 47 s on one H100.", "HSE06 saddle search and search for lower states, in the DFT code, 2 runs (145 atoms): 328 to 332 s each on one H100.", "PBEsol relaxation and search for lower states of the perfect supercell, in the DFT code (144 atoms): 89 s on 8 vCPUs (AMD EPYC).", "PBEsol relaxation and search for lower states, in the DFT code (145 atoms): 349 s on 8 vCPUs (Intel Xeon).", "PBEsol saddle search and search for lower states, in the DFT code (145 atoms): 1,796 s on 8 vCPUs (AMD EPYC 9755).", "DD-r²SCAN relaxation and search for lower states of the perfect supercell, in the DFT code (144 atoms): 49 s on one H200.", "DD-r²SCAN relaxation and search for lower states, in the DFT code (145 atoms): 201 s on one H100.", "DD-r²SCAN saddle search and search for lower states, in the DFT code, 2 runs (145 atoms): 497 to 507 s each on one H100."]}